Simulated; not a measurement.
{"material": "amorphous Si₃₉Y₃₄Al₂₇ oxynitride with 39% N", "family": "silicate, aluminate and oxynitride glasses", "design": {"Al": 27, "Mg": 0, "Sr": 0, "La": 0, "Y": 34, "Sc": 0, "Ta": 0, "Ti": 0, "nitrogen": 39}, "nominal_atomic_percent": {"Si": 16.13, "Y": 14.06, "Al": 11.16, "O": 35.78, "N": 22.87}, "method": "One small cell of this glass, which a learned potential quenched from the melt. r²SCAN in the DFT code relaxed the atoms without spin, in a cell whose volume the potential had set, and HSE06 was run on the result. A gap lies between a cell's highest filled and lowest empty levels at Γ, so tail and defect states count. The formation energy is from the elements' crystals and O₂ and N₂ molecules, with no correction. The quench is many orders of magnitude faster than any real melt's, and the glass has no hydrogen or pores, so a deposited film may be denser or lighter. This composition may crystallise, unmix or lose nitrogen when it is really melted.", "check_against_measurements": "None of these values has been checked against measurements.", "atoms_in_the_cell": {"Al": 9, "N": 18, "O": 29, "Si": 13, "Y": 11}, "shows_crystalline_order": false, "formation_energy_ev_per_atom": -2.522, "r2scan_gap_ev": 3.372, "hse06_gap_ev": 4.23, "relaxation": {"converged": true, "steps": 7, "energy_change_ev": -0.128, "largest_force_left_ev_per_angstrom": 0.016}, "structure_from_the_learned_potential": {"cubic_cell_side_angstrom": 10.032, "positions_angstrom": {"Al": [[9.627, 2.077, 2.143], [5.55, 0.642, 8.114], [0.946, 9.766, 8.688], [4.479, 7.604, 4.791], [0.182, 4.88, 2.317], [1.877, 9.645, 1.812], [4.56, 6.43, 1.846], [9.994, 3.288, 4.98], [3.535, 0.804, 10.029]], "N": [[0.323, 0.428, 2.529], [7.106, 1.559, 7.445], [8.256, 8.643, 1.15], [4.316, 1.226, 6.497], [7.129, 4.227, 6.122], [3.568, 8.395, 6.178], [8.534, 4.406, 8.543], [2.422, 5.687, 5.812], [0.744, 7.633, 5.894], [7.139, 3.948, 0.809], [3.89, 9.739, 8.568], [9.346, 3.535, 3.248], [4.503, 3.789, 5.399], [9.705, 4.904, 5.884], [0.062, 2.666, 0.496], [9.042, 1.933, 5.86], [3.615, 6.758, 3.363], [0.907, 6.092, 3.522]], "O": [[2.64, 7.014, 8.111], [1.704, 3.058, 5.04], [4.276, 1.727, 3.635], [1.758, 4.278, 8.936], [3.667, 0.014, 1.597], [1.791, 4.427, 1.55], [0.411, 8.125, 8.955], [9.355, 0.542, 8.475], [5.677, 7.806, 1.542], [1.672, 0.172, 7.062], [6.465, 2.056, 4.772], [1.75, 0.233, 0.088], [8.557, 9.299, 6.434], [4.921, 4.864, 7.84], [7.941, 6.651, 7.083], [2.024, 8.883, 3.624], [1.786, 7.782, 1.509], [5.527, 6.362, 5.637], [5.731, 8.726, 4.283], [3.034, 2.557, 0.193], [7.938, 1.16, 1.972], [4.904, 4.672, 2.241], [7.294, 6.527, 0.002], [6.379, 9.036, 8.257], [7.445, 6.376, 2.839], [8.557, 9.126, 3.805], [5.402, 1.63, 9.682], [9.502, 5.599, 0.849], [3.979, 6.144, 0.21]], "Si": [[2.044, 7.341, 3.081], [3.335, 9.927, 6.967], [4.779, 2.111, 5.11], [8.421, 5.081, 7.016], [8.809, 9.734, 2.296], [8.157, 5.047, 0.005], [8.572, 0.751, 7.036], [0.778, 6.046, 5.272], [1.558, 3.331, 0.252], [7.27, 7.358, 1.521], [7.388, 2.532, 6.056], [2.301, 7.267, 6.54], [5.505, 4.835, 6.294]], "Y": [[4.919, 3.946, 0.037], [1.513, 6.414, 9.831], [6.995, 4.145, 3.035], [3.066, 4.412, 3.69], [2.649, 3.766, 6.915], [8.32, 8.194, 8.691], [4.725, 7.535, 8.564], [0.451, 9.701, 4.943], [7.516, 7.721, 5.104], [8.029, 2.234, 9.623], [5.501, 0.126, 2.665]]}}, "structure_relaxed_by_dft": {"cubic_cell_side_angstrom": 10.032, "positions_angstrom": {"Al": [[9.598, 2.079, 2.155], [5.559, 0.649, 8.133], [0.945, 9.757, 8.682], [4.467, 7.592, 4.799], [0.161, 4.895, 2.328], [1.87, 9.653, 1.798], [4.555, 6.456, 1.829], [9.99, 3.294, 4.976], [3.536, 0.817, 10.031]], "N": [[0.329, 0.44, 2.534], [7.111, 1.573, 7.459], [8.288, 8.626, 1.145], [4.328, 1.231, 6.485], [7.142, 4.22, 6.107], [3.563, 8.406, 6.181], [8.486, 4.412, 8.55], [2.435, 5.713, 5.783], [0.751, 7.639, 5.898], [7.155, 3.922, 0.842], [3.899, 9.756, 8.568], [9.314, 3.547, 3.252], [4.533, 3.774, 5.323], [9.733, 4.905, 5.908], [0.058, 2.639, 0.507], [9.049, 1.925, 5.86], [3.609, 6.779, 3.348], [0.899, 6.109, 3.529]], "O": [[2.634, 6.994, 8.106], [1.704, 3.085, 5.031], [4.306, 1.655, 3.615], [1.712, 4.275, 8.94], [3.671, 10.032, 1.59], [1.776, 4.424, 1.566], [0.416, 8.116, 8.941], [9.347, 0.529, 8.484], [5.699, 7.814, 1.571], [1.678, 0.18, 7.06], [6.475, 2.025, 4.783], [1.76, 0.238, 0.075], [8.544, 9.295, 6.438], [4.883, 4.802, 7.793], [7.941, 6.642, 7.069], [2.012, 8.889, 3.635], [1.775, 7.79, 1.504], [5.54, 6.353, 5.626], [5.734, 8.713, 4.296], [3.029, 2.566, 0.207], [7.927, 1.123, 2.001], [4.899, 4.701, 2.215], [7.263, 6.498, 0.027], [6.399, 9.065, 8.319], [7.453, 6.382, 2.863], [8.583, 9.088, 3.796], [5.393, 1.635, 9.697], [9.491, 5.597, 0.848], [3.974, 6.183, 0.195]], "Si": [[2.032, 7.358, 3.075], [3.344, 9.945, 6.971], [4.79, 2.087, 5.084], [8.424, 5.077, 7.01], [8.83, 9.72, 2.296], [8.148, 5.037, 0.027], [8.563, 0.746, 7.049], [0.775, 6.058, 5.269], [1.544, 3.335, 0.259], [7.286, 7.355, 1.523], [7.404, 2.522, 6.051], [2.305, 7.276, 6.544], [5.506, 4.813, 6.258]], "Y": [[4.921, 3.95, 0.025], [1.523, 6.408, 9.826], [6.975, 4.166, 3.04], [3.049, 4.457, 3.704], [2.65, 3.828, 6.915], [8.325, 8.158, 8.7], [4.709, 7.598, 8.577], [0.449, 9.709, 4.938], [7.526, 7.719, 5.092], [8.057, 2.232, 9.625], [5.526, 0.085, 2.638]]}}, "run_times": ["a learned potential's quench at 7 K/ps in LAMMPS, 4 melts to a run, 4 runs (399 atoms): 3,060 to 6,453 s each on 4 vCPUs (AMD EPYC).", "a learned potential's quench of 6 small cells in LAMMPS (80 atoms): 383 s on 4 vCPUs (AMD EPYC).", "r²SCAN relaxation, 6 runs (80 to 82 atoms): 34 to 59 s each on 16 vCPUs (Intel Xeon).", "r²SCAN single point, 6 runs (80 to 82 atoms): 6 to 14 s each on 16 vCPUs (AMD EPYC, Intel Xeon).", "HSE06 single point, 6 runs (80 to 82 atoms): 20 to 33 s each on 16 vCPUs (Intel Xeon)."]}